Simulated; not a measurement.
{"series": "Adsorption of BCl3 on amorphous Al₂O₃", "what_changes": "how the surface is ended", "about": "These values are gathered from the members' own records, and the series may have further members that aren't given here. A pair of members is compared in the methods that have both. The methods disagree on it if two put it in opposite orders, each by more than any stated margin, and it's otherwise too close to tell if one is within that margin. Signs are counted likewise. A percentage is null where the mean size is within the margin. Agreement between methods doesn't show that they're right.", "quantities": [{"quantity": "adsorption energy, in eV", "methods_and_checks": ["Plane-wave PAW DFT, with one adsorbate in a periodic slab's cell. A learned potential proposed the poses, r²SCAN+rVV10 relaxed the best, and the other functionals took its lowest structure, which they relaxed again on metals and left as it was elsewhere, so another form may be lower in them. Each value is for the lowest structure found in which the adsorbate stays whole, counted from the clean slab and the free adsorbate, and is negative for binding. A member that reacted in every start, or in effect in its lowest structure, is missing. Reactions weren't searched for and no barrier was calculated, so a member with no remark on a lower product may be only metastable too. Members can also differ in their cell, as each one's coverage shows, and unlike surfaces in their slab's thickness and in how fully they're ended."], "members": [{"member": "bare amorphous Al₂O₃", "note": "0.9 per nm²; B bonded to the surface's O at 1.43 Å, with 1 Al–O bond of the slab opened; the search also met a lower product of a reaction, at -3.24 eV in r²SCAN+rVV10; its class is unchecked against measurements. ", "r²SCAN+rVV10": -2.11, "rev-vdW-DF2": -1.93, "RPBE-D3": -1.74, "HSE06-D3": -2.19, "ωB97M-V": -2.12}, {"member": "amorphous Al₂O₃ with 7.2 F per nm²", "note": "0.9 per nm²; B bonded to the surface's O at 1.41 Å, with 1 B–Cl bond much stretched, with 1 Al–O and 1 Al–F bonds of the slab opened; counted from a metastable form of the clean slab; the search also met a lower product of a reaction, at -2.09 eV in r²SCAN+rVV10; its class is unchecked against measurements; its own record has a doubt", "r²SCAN+rVV10": -1.53, "rev-vdW-DF2": -1.36, "RPBE-D3": -1.22, "HSE06-D3": -1.52, "ωB97M-V": -1.5}, {"member": "amorphous Al₂O₃ with 7.2 OH per nm²", "note": "0.9 per nm²; B bonded to the surface's O at 1.49 Å, hydrogen-bonded, with 1 O–H bond of the slab opened, reaching below the outermost atoms; counted from a metastable form of the clean slab; its class is unchecked against measurements", "r²SCAN+rVV10": -1.87, "rev-vdW-DF2": -1.59, "RPBE-D3": -1.48, "HSE06-D3": -1.97, "ωB97M-V": -1.99}], "agreement": {"margin": 0.05, "all methods": {"on_each_member's_sign": {"agree": 3, "disagree": 0}, "on_each_pair's_order": {"agree": 3, "disagree": 0}}, "rev-vdW-DF2 against r²SCAN+rVV10": {"on_each_member's_sign": {"agree": 3, "disagree": 0}, "on_each_pair's_order": {"agree": 3, "disagree": 0}, "mean_difference": 0.21, "mean_absolute_difference_as_percent_of_the_mean_size": 11.4, "mean_absolute_difference_in_changes_between_members_as_percent_of_their_mean_size": 19.0}, "RPBE-D3 against r²SCAN+rVV10": {"on_each_member's_sign": {"agree": 3, "disagree": 0}, "on_each_pair's_order": {"agree": 3, "disagree": 0}, "mean_difference": 0.357, "mean_absolute_difference_as_percent_of_the_mean_size": 19.4, "mean_absolute_difference_in_changes_between_members_as_percent_of_their_mean_size": 13.8}, "HSE06-D3 against r²SCAN+rVV10": {"on_each_member's_sign": {"agree": 3, "disagree": 0}, "on_each_pair's_order": {"agree": 3, "disagree": 0}, "mean_difference": -0.0567, "mean_absolute_difference_as_percent_of_the_mean_size": 3.4, "mean_absolute_difference_in_changes_between_members_as_percent_of_their_mean_size": 19.0}, "ωB97M-V against r²SCAN+rVV10": {"on_each_member's_sign": {"agree": 3, "disagree": 0}, "on_each_pair's_order": {"agree": 3, "disagree": 0}, "mean_difference": -0.0333, "mean_absolute_difference_as_percent_of_the_mean_size": 2.9, "mean_absolute_difference_in_changes_between_members_as_percent_of_their_mean_size": 25.9}}}]}